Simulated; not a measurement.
{"material": "Cmc2₁ Cs₂S₃(010) on F-43m ZnS(110)", "family": "junctions of semiconductors and insulators", "design": {"substrate": "ZnS", "film": "Cs2S3", "fit": 1}, "method": "One abrupt interface between two stoichiometric slabs in vacuum, at 0 K, with the film strained to the substrate. Each crystal was relaxed beforehand in r²SCAN+rVV10 in VASP. The learned potential PET-MAD ranked its faces and endings, and with D3 chose the arrangement, and but for a ferromagnet set the film's thinning and inner displacements and each slab's far face, which DFT holds as they are. r²SCAN+rVV10 in our DFT code (PAW, 480 eV, dipole correction) relaxed up to 6 Å on each side of the interface, and the same atoms of each slab alone, for up to three pairs of endings. The values are those of the pair with the highest work of separation less what its two cuts cost in the potential. Band edges are those of the unstrained bulk crystals in HSE06, plus any spin–orbit shift from r²SCAN in VASP, lined up by the atoms' potentials in each slab's middle, and followed to the interface along any field there.", "check_against_measurements": {"summary": "The valence offsets were compared with published measurements on 103 pairs, whatever face was measured, and the conduction offsets on 40, many of them derived from measured gaps. They were 0.91 and 0.93 eV off (root mean square). Half of the valence offsets were within 0.38 eV, but 19 missed by over 1 eV, and the worst by 3.9 eV. Sorted afterwards, those with a face that is said to be made neutral by a partly filled plane, or with a warning of a field, did no better than predicting no change, and those with a gap of over 6 eV were about 1.2 eV off. The work and the dipole are unchecked. About a fifth of the library was added after this comparison: most of its magnets, ordered alloys and semimetals, every crystal of over 24 atoms, and those with Pr, Nd or a noble gas.", "properties": {"valence offset": {"bar": "missed, with a mean error in a change of 0.92 eV, against a bar of 0.35 and 1.76 for predicting no change", "least_change_taken_as_resolved": "0.95 eV"}, "conduction offset": {"bar": "missed, with a mean error in a change of 0.70 eV, against a bar of 0.35 and 1.42 for predicting no change", "least_change_taken_as_resolved": "0.95 eV"}}}, "known_limit": "Our DFT code often warns that a k-mesh, which is shifted off Γ, lacks the crystal's symmetry. For 107 bulk crystals with that warning, the HSE06 gaps were within 0.1 eV of VASP's. Its effect on the slabs is untested.", "warnings": ["Nothing tests whether the two crystals would react, or whether this interface could be grown. Other faces, endings or oxygen contents can give very different values."], "substrate": {"formula": "ZnS", "space_group": "F-43m", "lattice_lengths_A": [5.37, 5.37, 5.37], "face": "(110)", "cells_in_the_ending": 1, "outer_planes_before_relaxing": "ZnS, ZnS at 1.9 Å", "hse06_gap_eV": 3.4, "spin_orbit_coupling_included": true, "bare_ionisation_energy_eV": 6.79, "bare_electron_affinity_eV": 3.39}, "film": {"formula": "Cs2S3", "space_group": "Cmc2_1", "lattice_lengths_A": [7.67, 10.953, 7.985], "face": "(010)", "cells_in_the_ending": 1, "outer_planes_before_relaxing": "Cs, Cs at 0.4 Å, S₂ at 1.1 Å, S at 1.5 Å", "hse06_gap_eV": 2.42, "spin_orbit_coupling_included": true, "bare_ionisation_energy_eV": 3.34, "bare_electron_affinity_eV": 0.92}, "fit": "2 cells of Cs₂S₃(010) on 6 of ZnS(110), with [100] along [1-10], in 122.4 Å² and 200 atoms; the film is strained by +0.9% and −1.0% in the plane and +0.5% along its normal", "values": {"valence_offset_eV": 2.66, "conduction_offset_eV": 1.67, "work_of_separation_J_per_m2": 0.18, "shortest_distance_across_A": 3.59, "interface_dipole_eV": -0.8, "alignment": "staggered (type II), with the lower conduction edge in ZnS and the higher valence edge in Cs₂S₃"}, "standard_errors": {}, "definitions": {"valence_offset_eV": "The film's valence edge less the substrate's.", "conduction_offset_eV": "The film's conduction edge less the substrate's.", "work_of_separation_J_per_m2": "The energy to part the interface into two relaxed slabs, with the film still strained.", "shortest_distance_across_A": "The shortest distance between an atom of the substrate and one of the film.", "interface_dipole_eV": "How far joining raises the film's levels against the substrate's, from where a common vacuum level puts them."}, "search": ["the learned potential PET-MAD, with D3's dispersion, relaxed 32 placings, and has a work of separation of 0.30 J/m² for this one", "ZnS ends, before relaxing and in one cell of its face, in ZnS, ZnS at 1.9 Å", "Cs₂S₃ ends, before relaxing and in one cell of its face, in Cs, Cs at 0.4 Å, S₂ at 1.1 Å, S at 1.5 Å"], "other_endings": [], "bonding": "shortest distance across 3.59 Å (Cs–S, the film's atom first); contacts within 1.17 times their covalent radii and 0.7 Å of both atoms' shortest: Cs–S 4.9 per nm² at 3.59–4.07 Å, Cs–Zn 3.3 per nm² at 3.73–4.25 Å", "structure": {"cell_A": [[7.595, 0.0, 0.0], [0.0, 16.111, 0.0], [0.0, 0.0, 53.76]], "symbols": "Zn S Zn S Zn S Zn S Zn S Zn S Zn S Zn S Zn S Zn S Zn S Zn S Zn S Zn S Zn S Zn S Zn S Zn S Zn S Zn S Zn S Zn S Zn S Zn S Zn S Zn S Zn S Zn S Zn S Zn S Zn S Zn S Zn S Zn S Zn S Zn S Zn S Zn S Zn S Zn S Zn S Zn S Zn S Zn S Zn S Zn S Zn S Zn S Zn S Zn S Zn S Zn S Zn S Zn S Zn S Zn S Zn S Zn S Zn S Zn S Cs Cs S S S S S S Cs Cs Cs Cs S S S S S S Cs Cs Cs Cs S S S S S S Cs Cs Cs Cs S S S S S S Cs Cs Cs Cs S S S S S S Cs Cs Cs Cs S S S S S S Cs Cs Cs Cs S S S S S S Cs Cs Cs Cs S S S S S S Cs Cs", "substrate_atoms": 120, "positions_from_the_learned_potential_A": [[1.9, 3.07, 7.22], [3.8, 4.12, 6.65], [0.0, 16.11, 8.6], [1.9, 1.34, 8.7], [1.9, 2.7, 10.6], [0.0, 4.05, 10.55], [3.8, 5.37, 12.47], [1.9, 1.34, 12.47], [1.9, 2.69, 14.37], [3.8, 4.03, 14.37], [0.0, 0.0, 16.27], [1.9, 1.34, 16.27], [1.9, 2.69, 18.17], [0.0, 4.03, 18.17], [0.0, 0.0, 20.03], [1.9, 1.35, 20.09], [1.89, 2.66, 22.02], [0.0, 4.02, 21.92], [7.59, 0.42, 23.43], [1.89, 1.5, 24.02], [1.9, 8.44, 7.22], [3.8, 9.49, 6.65], [0.0, 5.37, 8.6], [1.9, 6.71, 8.7], [1.9, 8.07, 10.6], [0.0, 9.42, 10.55], [3.8, 10.74, 12.47], [1.9, 6.71, 12.47], [1.9, 8.06, 14.37], [3.8, 9.4, 14.37], [0.0, 5.37, 16.27], [1.9, 6.71, 16.27], [1.9, 8.06, 18.17], [0.0, 9.4, 18.17], [0.0, 5.39, 20.01], [1.9, 6.73, 20.1], [1.91, 8.05, 22.03], [0.0, 9.39, 21.94], [0.0, 5.76, 23.34], [1.91, 6.77, 23.99], [1.9, 13.81, 7.22], [3.8, 14.86, 6.65], [0.0, 10.74, 8.6], [1.9, 12.08, 8.7], [1.9, 13.44, 10.6], [0.0, 14.79, 10.55], [3.8, 16.11, 12.47], [1.9, 12.08, 12.47], [1.9, 13.43, 14.37], [3.8, 14.77, 14.37], [0.0, 10.74, 16.27], [1.9, 12.08, 16.27], [1.9, 13.43, 18.17], [0.0, 14.77, 18.17], [0.0, 10.76, 20.02], [1.9, 12.11, 20.12], [1.91, 13.46, 22.03], [0.0, 14.79, 21.98], [0.0, 11.12, 23.37], [1.91, 12.18, 24.0], [5.69, 3.07, 7.22], [7.59, 4.12, 6.65], [3.8, 16.11, 8.6], [5.7, 1.34, 8.7], [5.7, 2.7, 10.6], [3.8, 4.05, 10.55], [0.0, 5.37, 12.47], [5.7, 1.34, 12.47], [5.7, 2.69, 14.37], [0.0, 4.03, 14.37], [3.8, 0.0, 16.27], [5.7, 1.34, 16.27], [5.7, 2.69, 18.17], [3.8, 4.03, 18.17], [3.8, 0.0, 20.03], [5.7, 1.35, 20.09], [5.7, 2.66, 22.02], [3.8, 3.99, 21.9], [3.8, 0.47, 23.44], [5.71, 1.5, 24.03], [5.69, 8.44, 7.22], [7.59, 9.49, 6.65], [3.8, 5.37, 8.6], [5.7, 6.71, 8.7], [5.7, 8.07, 10.6], [3.8, 9.42, 10.55], [0.0, 10.74, 12.47], [5.7, 6.71, 12.47], [5.7, 8.06, 14.37], [0.0, 9.4, 14.37], [3.8, 5.37, 16.27], [5.7, 6.71, 16.27], [5.7, 8.06, 18.17], [3.8, 9.4, 18.17], [3.8, 5.39, 20.01], [5.7, 6.74, 20.1], [5.69, 8.05, 22.03], [3.8, 9.4, 21.97], [3.8, 5.73, 23.31], [5.69, 6.77, 23.99], [5.69, 13.81, 7.22], [7.59, 14.86, 6.65], [3.8, 10.74, 8.6], [5.7, 12.08, 8.7], [5.7, 13.44, 10.6], [3.8, 14.79, 10.55], [0.0, 16.11, 12.47], [5.7, 12.08, 12.47], [5.7, 13.43, 14.37], [0.0, 14.77, 14.37], [3.8, 10.74, 16.27], [5.7, 12.08, 16.27], [5.7, 13.43, 18.17], [3.8, 14.77, 18.17], [3.8, 10.75, 20.03], [5.7, 12.11, 20.12], [5.69, 13.45, 22.04], [3.8, 14.81, 22.0], [3.8, 11.09, 23.46], [5.7, 12.18, 24.01], [0.06, 15.91, 47.11], [3.86, 2.4, 46.94], [2.19, 5.33, 46.21], [5.54, 5.31, 46.2], [3.87, 6.48, 45.78], [0.06, 2.44, 44.83], [1.75, 1.29, 44.39], [5.96, 1.29, 44.39], [0.07, 6.2, 43.62], [3.86, 4.08, 43.3], [3.86, 0.01, 41.77], [0.06, 2.19, 41.4], [5.99, 5.3, 40.7], [1.73, 5.29, 40.7], [0.07, 6.47, 40.27], [3.87, 2.45, 39.29], [5.53, 1.26, 38.85], [2.2, 1.28, 38.86], [3.86, 6.22, 38.15], [0.06, 4.03, 37.79], [0.06, 0.01, 36.27], [3.86, 2.19, 35.9], [2.2, 5.3, 35.19], [5.53, 5.29, 35.19], [3.87, 6.47, 34.76], [0.07, 2.45, 33.78], [1.73, 1.26, 33.35], [6.0, 1.28, 33.35], [0.06, 6.22, 32.64], [3.86, 4.03, 32.28], [3.86, 16.09, 30.76], [0.07, 2.2, 30.4], [5.95, 5.27, 29.64], [1.74, 5.27, 29.66], [0.05, 6.4, 29.18], [3.87, 2.31, 28.2], [5.53, 1.11, 27.93], [2.2, 1.13, 27.91], [3.84, 6.52, 27.07], [0.04, 3.63, 26.73], [0.06, 7.85, 47.11], [3.86, 10.46, 46.94], [2.19, 13.38, 46.21], [5.54, 13.36, 46.2], [3.87, 14.54, 45.78], [0.06, 10.5, 44.83], [1.75, 9.35, 44.39], [5.96, 9.35, 44.39], [0.07, 14.26, 43.62], [3.86, 12.13, 43.3], [3.86, 8.06, 41.77], [0.06, 10.25, 41.4], [5.99, 13.36, 40.7], [1.73, 13.35, 40.7], [0.07, 14.53, 40.27], [3.87, 10.5, 39.29], [5.53, 9.31, 38.85], [2.2, 9.33, 38.86], [3.86, 14.27, 38.15], [0.06, 12.09, 37.79], [0.06, 8.06, 36.27], [3.86, 10.25, 35.9], [2.2, 13.36, 35.19], [5.53, 13.35, 35.19], [3.87, 14.53, 34.76], [0.07, 10.5, 33.78], [1.73, 9.31, 33.35], [6.0, 9.33, 33.35], [0.06, 14.27, 32.64], [3.86, 12.09, 32.28], [3.86, 8.09, 30.68], [0.06, 10.26, 30.4], [5.96, 13.42, 29.71], [1.74, 13.41, 29.71], [0.06, 14.57, 29.29], [3.86, 10.6, 28.3], [5.51, 9.44, 27.85], [2.19, 9.46, 27.84], [3.84, 14.29, 26.95], [0.04, 12.04, 27.01]], "relaxed_positions_A": [[1.9, 3.07, 7.22], [3.8, 4.12, 6.65], [0.0, 16.11, 8.6], [1.9, 1.34, 8.7], [1.9, 2.7, 10.6], [0.0, 4.05, 10.55], [3.8, 5.37, 12.47], [1.9, 1.34, 12.47], [1.9, 2.69, 14.37], [3.8, 4.03, 14.37], [0.0, 0.0, 16.27], [1.9, 1.34, 16.27], [1.9, 2.69, 18.17], [0.0, 4.03, 18.17], [0.0, -0.0, 20.06], [1.9, 1.35, 20.07], [1.89, 2.65, 22.03], [-0.0, 4.01, 21.91], [7.59, 0.41, 23.5], [1.88, 1.51, 24.03], [1.9, 8.44, 7.22], [3.8, 9.49, 6.65], [0.0, 5.37, 8.6], [1.9, 6.71, 8.7], [1.9, 8.07, 10.6], [0.0, 9.42, 10.55], [3.8, 10.74, 12.47], [1.9, 6.71, 12.47], [1.9, 8.06, 14.37], [3.8, 9.4, 14.37], [0.0, 5.37, 16.27], [1.9, 6.71, 16.27], [1.9, 8.06, 18.17], [0.0, 9.4, 18.17], [0.0, 5.39, 20.03], [1.9, 6.74, 20.09], [1.91, 8.05, 22.06], [0.0, 9.39, 21.95], [0.0, 5.73, 23.37], [1.91, 6.75, 23.98], [1.9, 13.81, 7.22], [3.8, 14.86, 6.65], [0.0, 10.74, 8.6], [1.9, 12.08, 8.7], [1.9, 13.44, 10.6], [0.0, 14.79, 10.55], [3.8, 16.11, 12.47], [1.9, 12.08, 12.47], [1.9, 13.43, 14.37], [3.8, 14.77, 14.37], [0.0, 10.74, 16.27], [1.9, 12.08, 16.27], [1.9, 13.43, 18.17], [0.0, 14.77, 18.17], [0.0, 10.76, 20.05], [1.9, 12.12, 20.1], [1.91, 13.45, 22.06], [0.0, 14.79, 22.0], [0.0, 11.07, 23.46], [1.9, 12.18, 24.0], [5.69, 3.07, 7.22], [7.59, 4.12, 6.65], [3.8, 16.11, 8.6], [5.7, 1.34, 8.7], [5.7, 2.7, 10.6], [3.8, 4.05, 10.55], [0.0, 5.37, 12.47], [5.7, 1.34, 12.47], [5.7, 2.69, 14.37], [0.0, 4.03, 14.37], [3.8, 0.0, 16.27], [5.7, 1.34, 16.27], [5.7, 2.69, 18.17], [3.8, 4.03, 18.17], [3.8, 0.0, 20.06], [5.7, 1.35, 20.07], [5.7, 2.65, 22.04], [3.8, 3.99, 21.89], [3.8, 0.46, 23.51], [5.71, 1.51, 24.03], [5.69, 8.44, 7.22], [7.59, 9.49, 6.65], [3.8, 5.37, 8.6], [5.7, 6.71, 8.7], [5.7, 8.07, 10.6], [3.8, 9.42, 10.55], [0.0, 10.74, 12.47], [5.7, 6.71, 12.47], [5.7, 8.06, 14.37], [0.0, 9.4, 14.37], [3.8, 5.37, 16.27], [5.7, 6.71, 16.27], [5.7, 8.06, 18.17], [3.8, 9.4, 18.17], [3.8, 5.39, 20.03], [5.7, 6.74, 20.09], [5.69, 8.05, 22.06], [3.8, 9.4, 21.98], [3.8, 5.7, 23.36], [5.69, 6.75, 23.98], [5.69, 13.81, 7.22], [7.59, 14.86, 6.65], [3.8, 10.74, 8.6], [5.7, 12.08, 8.7], [5.7, 13.44, 10.6], [3.8, 14.79, 10.55], [0.0, 16.11, 12.47], [5.7, 12.08, 12.47], [5.7, 13.43, 14.37], [0.0, 14.77, 14.37], [3.8, 10.74, 16.27], [5.7, 12.08, 16.27], [5.7, 13.43, 18.17], [3.8, 14.77, 18.17], [3.8, 10.76, 20.06], [5.7, 12.12, 20.11], [5.69, 13.45, 22.07], [3.8, 14.82, 22.01], [3.8, 11.04, 23.58], [5.7, 12.18, 24.0], [0.05, 15.91, 47.06], [3.85, 2.41, 46.89], [2.18, 5.33, 46.16], [5.54, 5.31, 46.15], [3.86, 6.48, 45.73], [0.05, 2.45, 44.78], [1.75, 1.29, 44.35], [5.95, 1.29, 44.35], [0.07, 6.2, 43.57], [3.86, 4.08, 43.25], [3.85, 0.01, 41.72], [0.06, 2.19, 41.36], [5.99, 5.31, 40.65], [1.73, 5.29, 40.65], [0.06, 6.48, 40.22], [3.86, 2.45, 39.24], [5.52, 1.26, 38.8], [2.19, 1.28, 38.81], [3.85, 6.22, 38.1], [0.05, 4.04, 37.74], [0.06, 0.01, 36.22], [3.85, 2.19, 35.85], [2.19, 5.31, 35.15], [5.52, 5.29, 35.15], [3.86, 6.48, 34.71], [0.07, 2.45, 33.73], [1.73, 1.26, 33.3], [5.99, 1.28, 33.31], [0.05, 6.22, 32.59], [3.85, 4.04, 32.23], [3.86, 16.15, 30.71], [0.06, 2.14, 30.36], [5.96, 5.28, 29.61], [1.74, 5.28, 29.62], [0.05, 6.42, 29.15], [3.87, 2.28, 28.06], [5.55, 1.07, 27.78], [2.18, 1.09, 27.77], [3.84, 6.49, 27.12], [0.05, 3.7, 26.86], [0.05, 7.85, 47.06], [3.85, 10.46, 46.89], [2.18, 13.38, 46.16], [5.54, 13.36, 46.15], [3.86, 14.54, 45.73], [0.05, 10.5, 44.78], [1.75, 9.35, 44.35], [5.95, 9.35, 44.35], [0.07, 14.26, 43.57], [3.86, 12.13, 43.25], [3.85, 8.06, 41.72], [0.06, 10.25, 41.36], [5.99, 13.36, 40.65], [1.73, 13.35, 40.65], [0.06, 14.53, 40.22], [3.86, 10.5, 39.24], [5.52, 9.31, 38.8], [2.19, 9.33, 38.81], [3.85, 14.28, 38.1], [0.05, 12.09, 37.74], [0.06, 8.06, 36.22], [3.85, 10.25, 35.85], [2.19, 13.36, 35.15], [5.52, 13.35, 35.15], [3.86, 14.53, 34.71], [0.07, 10.5, 33.73], [1.73, 9.31, 33.3], [5.99, 9.33, 33.31], [0.05, 14.28, 32.59], [3.85, 12.09, 32.23], [3.86, 8.12, 30.65], [0.07, 10.21, 30.35], [5.96, 13.42, 29.71], [1.74, 13.42, 29.7], [0.05, 14.58, 29.26], [3.86, 10.58, 28.2], [5.53, 9.44, 27.69], [2.19, 9.47, 27.66], [3.85, 14.22, 27.05], [0.04, 12.07, 27.06]], "largest_force_eV_per_A": 0.033}, "run_times": ["structure search with the learned potential PET-MAD and D3 (200 atoms): 327 s on 16 vCPUs (AMD EPYC).", "r²SCAN+rVV10 potentials and edges of a bulk crystal in our DFT code, 2 runs (2 to 10 atoms): 4 to 7 s each on 16 vCPUs (AMD EPYC).", "HSE06 band edges of a bulk crystal in our DFT code, 2 runs (2 to 10 atoms): 9 to 14 s each on 16 vCPUs (AMD EPYC, Intel Xeon).", "r²SCAN+rVV10 relaxation of a slab in our DFT code, 3 runs (80 to 200 atoms): 58 to 586 s each on 16 vCPUs (AMD EPYC, Intel Xeon).", "r²SCAN+rVV10 single point of a slab in our DFT code (200 atoms): 140 s on 60 vCPUs (AMD EPYC).", "r²SCAN+rVV10 single point of a slab in our DFT code, 2 runs (80 to 120 atoms): 77 to 91 s each on 16 vCPUs (AMD EPYC, Intel Xeon)."]}